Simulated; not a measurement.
{"material": "C2/m MgV₂O₆(001) on Pna2₁ ZnGeN₂(100)", "family": "junctions of semiconductors and insulators", "design": {"substrate": "ZnGeN2", "film": "MgV2O6", "fit": 1}, "method": "One abrupt interface between two stoichiometric slabs in vacuum, at 0 K, with the film strained to the substrate. Indices are on the axes of each space group's standard setting. Each crystal was relaxed beforehand in r²SCAN+rVV10 in VASP. The learned potential PET-MAD ranked its faces and endings, and with D3 chose the arrangement, and but for magnetic metals and some other magnets set the film's thinning and inner displacements and each slab's far face, which DFT holds as they are. r²SCAN+rVV10 in our DFT code (PAW, 480 eV, dipole correction) relaxed up to 6 Å on each side of the interface, and the same atoms of each slab alone, for up to three pairs of endings. The values are those of the pair with the highest work of separation less the cost of its two cuts, which is the potential's less what the bare slabs gain in DFT. Band edges are those of the unstrained bulk crystals in HSE06, plus any spin–orbit shift from r²SCAN in VASP, lined up by the atoms' potentials in each slab's middle, and followed to the interface along any field there.", "check_against_measurements": {"summary": "The valence offsets were compared with published measurements on 103 pairs, whatever face was measured, and the conduction offsets on 40, many of them derived from measured gaps. They were 0.91 and 0.93 eV off (root mean square). Half of the valence offsets were within 0.38 eV, but 19 missed by over 1 eV, and the worst by 3.9 eV. Sorted afterwards, those with a face that is said to be made neutral by a partly filled plane, or with a warning of a field, did no better than predicting no change, and those with a gap of over 6 eV were about 1.2 eV off. The work and the dipole are unchecked. About a fifth of the library was added after this comparison: most of its magnets, ordered alloys and semimetals, every crystal of over 24 atoms, and those with Pr, Nd or a noble gas.", "properties": {"valence offset": {"bar": "missed, with a mean error in a change of 0.92 eV, against a bar of 0.35 and 1.76 for predicting no change", "least_change_taken_as_resolved": "0.95 eV"}, "conduction offset": {"bar": "missed, with a mean error in a change of 0.70 eV, against a bar of 0.35 and 1.42 for predicting no change", "least_change_taken_as_resolved": "0.95 eV"}}}, "known_limit": "Our DFT code often warns that a k-mesh, which is shifted off Γ, lacks the crystal's symmetry. For 107 bulk crystals with that warning, the HSE06 gaps were within 0.1 eV of VASP's. Its effect on the slabs is untested.", "warnings": ["Nothing tests how far the two crystals would react in time, or whether this interface could be grown. Other faces, endings or oxygen contents can give very different values."], "caution": "Some of these results are doubtful; see the notes after them.", "substrate": {"formula": "ZnGeN2", "space_group": "Pna2_1", "lattice_lengths_A": [5.439, 6.42, 5.182], "face": "(100)", "cells_in_the_ending": 1, "outer_planes_before_relaxing": "ZnGeN₂, ZnGeN₂ at 1.0 Å, ZnGeN₂ at 2.8 Å", "on_the_relaxed_bare_face": "each element's outermost atom lies at a depth of 0.0 Å for N, 0.3 Å for Zn and 0.5 Å for Ge", "hse06_gap_eV": 3.26, "r2scan_rvv10_gap_without_spin_orbit_coupling_eV": 2.27, "spin_orbit_coupling_included": true, "bare_ionisation_energy_eV": 6.77, "bare_electron_affinity_eV": 3.5}, "film": {"formula": "MgV2O6", "space_group": "C2/m", "lattice_lengths_A": [9.242, 3.469, 6.634], "face": "(001)", "cells_in_the_ending": 1, "outer_planes_before_relaxing": "O, V at 0.5 Å, O at 0.9 Å, O at 2.0 Å", "on_the_relaxed_bare_face": "each element's outermost atom lies at a depth of 0.0 Å for O, 0.7 Å for V and 2.8 Å for Mg", "note": "The lattice lengths are the unstrained crystal's, and the bare levels the strained film's.", "hse06_gap_eV": 3.98, "r2scan_rvv10_gap_without_spin_orbit_coupling_eV": 2.85, "spin_orbit_coupling_included": false, "bare_ionisation_energy_eV": 7.97, "bare_electron_affinity_eV": 3.99}, "fit": "4 cells of MgV₂O₆(001) on 2 of ZnGeN₂(100), with [110] along [001], in 66.5 Å² and 220 atoms; the film is strained by +5.0% and −1.2% in the plane and −0.8% along its normal", "values": {"valence_offset_eV": -2.0, "conduction_offset_eV": -1.28, "work_of_separation_J_per_m2": 1.48, "shortest_distance_across_A": 1.79, "interface_dipole_eV": -0.8, "alignment": "staggered (type II), with the lower conduction edge in MgV₂O₆ and the higher valence edge in ZnGeN₂"}, "standard_errors": {}, "definitions": {"valence_offset_eV": "The film's valence edge less the substrate's.", "conduction_offset_eV": "The film's conduction edge less the substrate's.", "work_of_separation_J_per_m2": "The energy to part the interface into two relaxed slabs, with the film still strained.", "shortest_distance_across_A": "The shortest distance between an atom of the substrate and one of the film.", "interface_dipole_eV": "How far joining raises the film's levels against the substrate's, from where a common vacuum level puts them."}, "search": ["the learned potential PET-MAD, with D3's dispersion, relaxed 32 placings, and has a work of separation of 1.46 J/m² for this one", "ZnGeN₂ ends, before relaxing and in one cell of its face, in ZnGeN₂, ZnGeN₂ at 1.0 Å, ZnGeN₂ at 2.8 Å", "MgV₂O₆ ends, before relaxing and in one cell of its face, in O, V at 0.5 Å, O at 0.9 Å, O at 2.0 Å"], "other_endings": [], "bonding": "shortest distance across 1.79 Å (O–Ge, the film's atom first); contacts within 1.17 times their covalent radii and 0.7 Å of both atoms' shortest: O–Ge 3.0 per nm² at 1.79–1.81 Å, V–N 4.5 per nm² at 1.88–2.28 Å, O–Zn 1.5 per nm² at 1.98 Å", "structure": {"cell_A": [[5.182, 0.0, 0.0], [0.0, 12.84, 0.0], [0.0, 0.0, 50.4]], "symbols": "N Zn Ge N N Ge Zn N N Zn Ge N N Ge Zn N N Zn Ge N N Ge Zn N N Zn Ge N N Ge Zn N N Zn Ge N N Ge Zn N N Zn Ge N N Ge Zn N N Zn Ge N N Ge Zn N N Zn Ge N N Ge Zn N N Zn Ge N N Ge Zn N N Zn Ge N N Ge Zn N N Zn Ge N N Ge Zn N N Zn Ge N N Ge Zn N N Zn Ge N N Ge Zn N N Zn Ge N N Ge Zn N O V O O Mg O O V O O V O O Mg O O V O O V O O Mg O O V O O V O O Mg O O V O O V O O Mg O O V O O V O O Mg O O V O O V O O Mg O O V O O V O O Mg O O V O O V O O Mg O O V O O V O O Mg O O V O O V O O Mg O O V O O V O O Mg O O V O", "substrate_atoms": 112, "positions_from_the_learned_potential_A": [[0.56, 5.56, 6.82], [2.41, 5.64, 7.11], [2.47, 2.46, 7.32], [0.74, 2.5, 7.08], [3.35, 3.98, 7.67], [0.04, 4.11, 7.7], [0.0, 0.76, 7.72], [3.17, 0.9, 7.92], [0.54, 4.1, 9.56], [2.57, 4.03, 9.7], [2.58, 0.79, 9.73], [0.73, 0.71, 9.75], [3.34, 5.7, 10.46], [0.02, 5.6, 10.51], [0.01, 2.41, 10.54], [3.15, 2.32, 10.62], [0.56, 5.52, 12.29], [2.6, 5.62, 12.37], [2.59, 2.41, 12.4], [0.73, 2.5, 12.46], [3.32, 3.92, 13.18], [5.18, 4.01, 13.24], [0.0, 0.8, 13.27], [3.15, 0.9, 13.35], [0.56, 4.11, 15.01], [2.6, 4.01, 15.09], [2.59, 0.8, 15.12], [0.73, 0.71, 15.18], [3.32, 5.71, 15.9], [5.18, 5.62, 15.96], [0.0, 2.41, 15.99], [3.15, 2.31, 16.07], [0.56, 5.52, 17.73], [2.6, 5.62, 17.81], [2.59, 2.41, 17.84], [0.73, 2.5, 17.9], [3.32, 3.92, 18.62], [5.18, 4.01, 18.68], [0.0, 0.8, 18.71], [3.15, 0.9, 18.79], [0.56, 4.11, 20.43], [2.6, 4.02, 20.55], [2.59, 0.8, 20.56], [0.74, 0.68, 20.58], [3.34, 5.72, 21.35], [0.02, 5.62, 21.37], [5.16, 2.39, 21.34], [3.15, 2.29, 21.48], [0.63, 5.5, 23.13], [2.65, 5.68, 23.39], [2.59, 2.47, 23.26], [0.73, 2.43, 23.18], [3.39, 3.95, 23.89], [5.18, 3.93, 23.9], [5.06, 0.84, 24.09], [3.07, 0.99, 24.3], [0.56, 11.98, 6.82], [2.41, 12.06, 7.11], [2.47, 8.88, 7.32], [0.74, 8.92, 7.08], [3.35, 10.39, 7.67], [0.04, 10.53, 7.7], [0.0, 7.18, 7.72], [3.17, 7.32, 7.92], [0.54, 10.51, 9.56], [2.57, 10.45, 9.7], [2.58, 7.21, 9.73], [0.73, 7.13, 9.75], [3.34, 12.12, 10.46], [0.02, 12.02, 10.51], [0.01, 8.83, 10.54], [3.15, 8.74, 10.62], [0.56, 11.94, 12.29], [2.6, 12.04, 12.37], [2.59, 8.83, 12.4], [0.73, 8.92, 12.46], [3.32, 10.34, 13.18], [5.18, 10.43, 13.24], [0.0, 7.22, 13.27], [3.15, 7.32, 13.35], [0.56, 10.53, 15.01], [2.6, 10.43, 15.09], [2.59, 7.22, 15.12], [0.73, 7.13, 15.18], [3.32, 12.13, 15.9], [5.18, 12.04, 15.96], [0.0, 8.83, 15.99], [3.15, 8.73, 16.07], [0.56, 11.94, 17.73], [2.6, 12.04, 17.81], [2.59, 8.83, 17.84], [0.73, 8.92, 17.9], [3.32, 10.34, 18.62], [5.18, 10.43, 18.68], [0.0, 7.22, 18.71], [3.15, 7.32, 18.79], [0.57, 10.51, 20.45], [2.6, 10.41, 20.55], [2.6, 7.23, 20.58], [0.74, 7.14, 20.6], [3.33, 12.13, 21.33], [0.01, 12.03, 21.38], [5.18, 8.81, 21.45], [3.14, 8.72, 21.54], [0.55, 11.96, 23.18], [2.57, 12.09, 23.26], [2.61, 8.8, 23.36], [0.75, 8.86, 23.39], [3.32, 10.39, 23.95], [5.15, 10.41, 24.0], [0.0, 7.12, 24.1], [3.22, 7.39, 24.34], [4.35, 1.99, 43.58], [3.91, 3.68, 42.92], [0.16, 4.23, 42.39], [2.98, 3.33, 41.57], [1.34, 4.58, 40.79], [0.9, 2.6, 40.07], [3.74, 1.74, 39.11], [0.07, 2.29, 38.66], [4.85, 3.99, 38.1], [1.71, 2.9, 37.38], [1.32, 4.6, 36.83], [4.11, 2.0, 36.4], [0.52, 4.26, 35.39], [0.05, 2.3, 34.73], [3.46, 3.55, 34.06], [1.17, 2.6, 33.05], [2.67, 3.21, 32.62], [3.57, 1.7, 32.07], [4.32, 3.82, 31.35], [0.06, 2.31, 30.79], [1.58, 2.81, 30.32], [4.43, 1.97, 29.37], [3.97, 0.01, 28.75], [0.95, 4.5, 28.16], [3.71, 3.83, 27.07], [5.13, 4.6, 26.79], [0.81, 3.84, 25.5], [3.05, 5.2, 43.58], [2.61, 6.89, 42.92], [4.05, 7.44, 42.39], [1.68, 6.54, 41.57], [0.05, 7.79, 40.79], [4.78, 5.81, 40.07], [2.44, 4.95, 39.11], [3.96, 5.5, 38.66], [3.55, 7.2, 38.1], [0.42, 6.11, 37.38], [0.02, 7.81, 36.83], [2.82, 5.2, 36.4], [4.41, 7.47, 35.39], [3.94, 5.51, 34.73], [2.16, 6.76, 34.06], [5.05, 5.81, 33.05], [1.37, 6.42, 32.62], [2.27, 4.91, 32.07], [3.03, 7.03, 31.35], [3.98, 5.53, 30.87], [0.3, 6.12, 30.46], [3.22, 5.2, 29.43], [2.64, 3.24, 28.61], [4.45, 8.22, 27.55], [2.26, 6.59, 27.12], [3.43, 7.47, 26.41], [4.8, 6.19, 26.04], [1.75, 8.41, 43.58], [1.32, 10.1, 42.92], [2.75, 10.65, 42.39], [0.39, 9.75, 41.57], [3.94, 11.0, 40.79], [3.49, 9.02, 40.07], [1.15, 8.16, 39.11], [2.66, 8.71, 38.66], [2.26, 10.41, 38.1], [4.3, 9.32, 37.38], [3.91, 11.02, 36.83], [1.52, 8.41, 36.4], [3.12, 10.68, 35.39], [2.64, 8.72, 34.73], [0.87, 9.97, 34.06], [3.76, 9.02, 33.05], [0.07, 9.63, 32.62], [0.98, 8.12, 32.07], [1.73, 10.24, 31.35], [2.56, 8.72, 30.77], [4.07, 9.28, 30.35], [1.68, 8.44, 29.35], [1.56, 6.31, 28.93], [3.72, 11.0, 27.89], [2.47, 9.12, 26.26], [3.38, 10.54, 26.28], [5.13, 10.52, 25.79], [0.46, 11.62, 43.58], [0.02, 0.47, 42.92], [1.46, 1.02, 42.39], [4.27, 0.12, 41.57], [2.64, 1.37, 40.79], [2.19, 12.23, 40.07], [5.03, 11.37, 39.11], [1.37, 11.92, 38.66], [0.96, 0.78, 38.1], [3.01, 12.53, 37.38], [2.62, 1.39, 36.83], [0.23, 11.62, 36.4], [1.82, 1.05, 35.39], [1.35, 11.93, 34.73], [4.75, 0.34, 34.06], [2.46, 12.23, 33.05], [3.96, 0.0, 32.62], [4.86, 11.33, 32.07], [0.44, 0.61, 31.35], [1.33, 11.95, 30.8], [2.84, 12.52, 30.37], [0.54, 11.65, 29.34], [5.15, 9.66, 28.71], [2.84, 1.19, 27.48], [0.6, 1.06, 25.9], [2.22, 0.71, 25.97], [2.23, 11.82, 25.97]], "relaxed_positions_A": [[0.56, 5.56, 6.82], [2.41, 5.64, 7.11], [2.47, 2.46, 7.32], [0.74, 2.5, 7.08], [3.35, 3.98, 7.67], [0.04, 4.11, 7.7], [0.0, 0.76, 7.72], [3.17, 0.9, 7.92], [0.54, 4.1, 9.56], [2.57, 4.03, 9.7], [2.58, 0.79, 9.73], [0.73, 0.71, 9.75], [3.34, 5.7, 10.46], [0.02, 5.6, 10.51], [0.01, 2.41, 10.54], [3.15, 2.32, 10.62], [0.56, 5.52, 12.29], [2.6, 5.62, 12.37], [2.59, 2.41, 12.4], [0.73, 2.5, 12.46], [3.32, 3.92, 13.18], [5.18, 4.01, 13.24], [0.0, 0.8, 13.27], [3.15, 0.9, 13.35], [0.56, 4.11, 15.01], [2.6, 4.01, 15.09], [2.59, 0.8, 15.12], [0.73, 0.71, 15.18], [3.32, 5.71, 15.9], [5.18, 5.62, 15.96], [0.0, 2.41, 15.99], [3.15, 2.31, 16.07], [0.56, 5.52, 17.73], [2.6, 5.62, 17.81], [2.59, 2.41, 17.84], [0.73, 2.5, 17.9], [3.32, 3.92, 18.62], [5.18, 4.01, 18.68], [0.0, 0.8, 18.71], [3.15, 0.9, 18.79], [0.57, 4.12, 20.43], [2.61, 4.03, 20.55], [2.58, 0.8, 20.55], [0.73, 0.67, 20.59], [3.34, 5.73, 21.36], [0.01, 5.63, 21.37], [5.16, 2.39, 21.32], [3.15, 2.29, 21.48], [0.63, 5.51, 23.13], [2.65, 5.67, 23.39], [2.57, 2.45, 23.26], [0.72, 2.43, 23.17], [3.38, 3.94, 23.9], [5.17, 3.94, 23.89], [5.04, 0.84, 24.06], [3.05, 0.98, 24.33], [0.56, 11.98, 6.82], [2.41, 12.06, 7.11], [2.47, 8.88, 7.32], [0.74, 8.92, 7.08], [3.35, 10.39, 7.67], [0.04, 10.53, 7.7], [0.0, 7.18, 7.72], [3.17, 7.32, 7.92], [0.54, 10.51, 9.56], [2.57, 10.45, 9.7], [2.58, 7.21, 9.73], [0.73, 7.13, 9.75], [3.34, 12.12, 10.46], [0.02, 12.02, 10.51], [0.01, 8.83, 10.54], [3.15, 8.74, 10.62], [0.56, 11.94, 12.29], [2.6, 12.04, 12.37], [2.59, 8.83, 12.4], [0.73, 8.92, 12.46], [3.32, 10.34, 13.18], [5.18, 10.43, 13.24], [0.0, 7.22, 13.27], [3.15, 7.32, 13.35], [0.56, 10.53, 15.01], [2.6, 10.43, 15.09], [2.59, 7.22, 15.12], [0.73, 7.13, 15.18], [3.32, 12.13, 15.9], [5.18, 12.04, 15.96], [0.0, 8.83, 15.99], [3.15, 8.73, 16.07], [0.56, 11.94, 17.73], [2.6, 12.04, 17.81], [2.59, 8.83, 17.84], [0.73, 8.92, 17.9], [3.32, 10.34, 18.62], [5.18, 10.43, 18.68], [0.0, 7.22, 18.71], [3.15, 7.32, 18.79], [0.55, 10.52, 20.46], [2.6, 10.41, 20.54], [2.61, 7.24, 20.58], [0.74, 7.14, 20.61], [3.31, 12.14, 21.35], [-0.01, 12.03, 21.39], [5.18, 8.82, 21.45], [3.15, 8.73, 21.56], [0.54, 11.97, 23.18], [2.56, 12.08, 23.25], [2.61, 8.82, 23.37], [0.75, 8.88, 23.4], [3.31, 10.4, 24.0], [5.15, 10.42, 24.03], [-0.0, 7.13, 24.06], [3.22, 7.39, 24.36], [4.37, 1.98, 43.56], [3.93, 3.67, 42.9], [0.18, 4.21, 42.38], [3.0, 3.32, 41.55], [1.37, 4.57, 40.77], [0.92, 2.59, 40.06], [3.76, 1.73, 39.09], [0.09, 2.28, 38.65], [4.87, 3.97, 38.09], [1.74, 2.88, 37.37], [1.34, 4.58, 36.81], [4.14, 1.98, 36.39], [0.55, 4.24, 35.38], [0.08, 2.28, 34.71], [3.48, 3.53, 34.05], [1.19, 2.59, 33.03], [2.69, 3.2, 32.61], [3.59, 1.69, 32.06], [4.34, 3.81, 31.34], [0.08, 2.3, 30.77], [1.61, 2.8, 30.32], [4.47, 1.94, 29.35], [3.95, -0.0, 28.71], [0.93, 4.48, 28.17], [3.7, 3.79, 27.05], [5.12, 4.56, 26.78], [0.8, 3.82, 25.5], [3.07, 5.19, 43.56], [2.63, 6.88, 42.9], [4.07, 7.42, 42.38], [1.71, 6.53, 41.55], [0.07, 7.78, 40.77], [4.8, 5.8, 40.06], [2.47, 4.94, 39.09], [3.98, 5.48, 38.65], [3.57, 7.18, 38.09], [0.44, 6.09, 37.37], [0.05, 7.79, 36.81], [2.84, 5.19, 36.39], [4.43, 7.45, 35.38], [3.96, 5.49, 34.71], [2.18, 6.74, 34.05], [5.08, 5.8, 33.03], [1.39, 6.41, 32.61], [2.3, 4.9, 32.06], [3.05, 7.02, 31.34], [3.99, 5.52, 30.83], [0.33, 6.1, 30.44], [3.22, 5.21, 29.39], [2.6, 3.17, 28.54], [4.46, 8.21, 27.51], [2.26, 6.6, 27.08], [3.46, 7.44, 26.37], [4.79, 6.14, 26.05], [1.78, 8.4, 43.56], [1.34, 10.09, 42.9], [2.77, 10.63, 42.38], [0.41, 9.74, 41.55], [3.96, 10.99, 40.77], [3.51, 9.01, 40.06], [1.17, 8.15, 39.09], [2.68, 8.69, 38.65], [2.28, 10.39, 38.09], [4.33, 9.3, 37.37], [3.93, 11.0, 36.81], [1.54, 8.4, 36.39], [3.14, 10.66, 35.38], [2.67, 8.7, 34.71], [0.89, 9.95, 34.05], [3.78, 9.01, 33.03], [0.1, 9.62, 32.61], [1.0, 8.11, 32.06], [1.75, 10.23, 31.34], [2.59, 8.71, 30.75], [4.11, 9.26, 30.33], [1.72, 8.41, 29.34], [1.55, 6.29, 28.88], [3.7, 10.99, 27.9], [2.46, 9.11, 26.25], [3.36, 10.52, 26.27], [5.11, 10.53, 25.82], [0.48, 11.61, 43.56], [0.04, 0.46, 42.9], [1.48, 1.0, 42.38], [4.3, 0.11, 41.55], [2.66, 1.36, 40.77], [2.21, 12.22, 40.06], [5.06, 11.36, 39.09], [1.39, 11.9, 38.65], [0.98, 0.76, 38.09], [3.03, 12.51, 37.37], [2.64, 1.37, 36.81], [0.25, 11.61, 36.39], [1.84, 1.03, 35.38], [1.37, 11.91, 34.71], [4.78, 0.32, 34.05], [2.49, 12.21, 33.03], [3.98, -0.01, 32.61], [4.89, 11.32, 32.06], [0.46, 0.6, 31.34], [1.35, 11.94, 30.78], [2.87, 12.5, 30.37], [0.58, 11.65, 29.32], [5.15, 9.67, 28.65], [2.79, 1.21, 27.52], [0.58, 1.06, 25.9], [2.19, 0.72, 25.98], [2.21, 11.83, 26.0]], "largest_force_eV_per_A": 0.065}, "notes_on_the_results": {"warnings": ["The joined cell has rearranged, moving an atom of O in MgV₂O₆ by 2.1 Å, and another search could end elsewhere.", "The crystals have begun to react or mix, and the values include that. These atoms have lost at least half of their shortest bonds to their own crystal, and are bonded to the other: 2 O of MgV₂O₆ (from V to Ge)."]}, "run_times": ["structure search with the learned potential PET-MAD and D3 (220 atoms): 714 s on 16 vCPUs (AMD EPYC).", "r²SCAN+rVV10 potentials and edges of a bulk crystal in our DFT code, 2 runs (9 to 16 atoms): 6 to 10 s each on 16 vCPUs (AMD EPYC).", "HSE06 band edges of a bulk crystal in our DFT code, 2 runs (9 to 16 atoms): 11 to 16 s each on 16 vCPUs (AMD EPYC, Intel Xeon).", "r²SCAN+rVV10 relaxation of a slab in our DFT code, 3 runs (108 to 220 atoms): 110 to 895 s each on 16 vCPUs (AMD EPYC, Intel Xeon).", "r²SCAN+rVV10 single point of a slab in our DFT code, 3 runs (108 to 220 atoms): 37 to 216 s each on 16 vCPUs (AMD EPYC, Intel Xeon)."]}